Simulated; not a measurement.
{"formula": "SnSb3Te6", "space_group": "Cm", "property": "Bader charges", "method": {"name": "r²SCAN+rVV10, with Bader's analysis of the density", "program": "our DFT code", "known_error": "In our tests on over 100 crystals, our DFT code's and VASP's mean charges of an element differed by 0.01 e in the median, and by about 0.3 e at most, in perchlorates, where our DFT code's match a calculation with all the electrons."}, "notes": ["Sites are numbered by element in the order of the structure's list, and are given only where an element's atoms differ by 0.05 e or more.", "A Bader charge is not an oxidation state: in a salt it's usually smaller, and in an alloy it also counts how the atoms share the space.", "Our own script averages the atoms' charges, and gives any maximum of the density on a bond between two like atoms of a non-metal or metalloid to those atoms.", "Electrons between the atoms, as in an electride, count as an atom's unless the density has a maximum there.", "The values leave out spin–orbit coupling."], "structure": {"cell": {"a": 20.905, "b": 4.237, "c": 7.389, "beta": 96.75}, "sites": [["Sn", "2a", 0, 0, 0], ["Sb", "2a", 0.1904, 0, 0.3994], ["Sb", "2a", 0.4974, 0, 0.5018], ["Sb", "2a", 0.6919, 0, 0.8983], ["Te", "2a", 0.0963, 0, 0.6983], ["Te", "2a", 0.2743, 0, 0.0924], ["Te", "2a", 0.418, 0, 0.806], ["Te", "2a", 0.5964, 0, 0.2003], ["Te", "2a", 0.7742, 0, 0.5943], ["Te", "2a", 0.9169, 0, 0.3064]], "relaxed_in": "r²SCAN+rVV10", "starting_structure": "a guess, made by putting other elements into another crystal's structure, and relaxing or resizing it with learned potentials"}, "values": {"mean_charges_e": {"Sn": 0.71, "Sb": 0.59, "Te": -0.42}, "charges_of_unlike_sites_e": {"Te1": -0.51, "Te2": -0.34, "Te3": -0.41, "Te4": -0.52, "Te5": -0.33, "Te6": -0.38}, "mean_basin_volumes_Å3": {"Sn": 23.9, "Sb": 25.5, "Te": 37.4}}, "ground_state": {"method": "r²SCAN+rVV10", "program": "our DFT code", "energy_above_hull_meV_per_atom": 3, "magnetic_order": "none"}, "run_times": {"this_property": ["Our DFT code, r²SCAN+rVV10 single point with Bader charges (10 atoms, 288 k-points): 40 s on 16 vCPUs (AMD EPYC)."]}}